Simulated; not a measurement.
{"material": "Pnma Cr₃C(010) on P3₁21 Se(10-10)", "family": "metals on semiconductors and insulators", "design": {"substrate": "Se", "film": "Cr3C", "fit": 1}, "method": "One abrupt interface between two stoichiometric slabs in vacuum, at 0 K, with the film strained to the substrate. Indices are on the axes of each space group's standard setting. Each crystal was relaxed beforehand in r²SCAN+rVV10 in VASP. The learned potential PET-MAD ranked its faces and endings, and with D3 chose the arrangement, and but for magnetic metals and some other magnets set the film's thinning and inner displacements and each slab's far face, which DFT holds as they are. r²SCAN+rVV10 in our DFT code (PAW, 480 eV, dipole correction) relaxed up to 6 Å on each side of the interface, and the same atoms of each slab alone, for up to three pairs of endings. The values are those of the pair with the highest work of separation less the cost of its two cuts, which is the potential's less what the bare slabs gain in DFT. Band edges are those of the unstrained bulk crystals in HSE06, plus any spin–orbit shift from r²SCAN in VASP, lined up by the atoms' potentials in each slab's middle, and followed to the interface along any field there.", "check_against_measurements": {"summary": "The barriers were compared with published measurements on 249 pairs, whatever face was measured and with a pair's two barriers related by its measured gap, and were 0.45 eV off for electrons and 0.53 for holes (root mean square), with the largest misses on wide gaps. Their differences between two substrates under one metal beat predicting none, though for electrons only narrowly without the gaps of over 5 eV, but those between two metals on one substrate didn't: they were 0.44 eV off against 0.38, though 70% of those measured at 0.2 eV or more had the right sign. The works were compared with those of 62 pairs, mostly from liquid drops on ceramics or glass and then raised by 28% (the median by which the solid metals' calculated surface energies exceed their liquids' measured surface tensions), and were 0.76 J/m² too high on average, most of all on nitrides, SiC and diamond, and their differences were worse than predicting none (1.04 against 0.54 J/m²). The dipole is unchecked. Where two metals' barriers were calculated to differ by 0.65 eV or more, the measured difference was typically a third of that, so a ranking of metals is the calculation's, and may not hold in real contacts. The 25 electron barriers that were calculated at 0.6 eV or less, with 1.5 eV or more for holes, were 0.5 eV too low on average. About a fifth of the library was added after this comparison: most of its magnets, ordered alloys and semimetals, every crystal of over 24 atoms, and those with Pr, Nd or a noble gas. Eleven electron barriers with those metals, seven of them Cr's, were then 0.77 eV off, or 0.43 without Cr on BN, which was 2.2 eV too low. Three more were stopped unfinished.", "properties": {"electron barrier": {"bar": "missed, with an error in a change of substrate of 0.63 eV, against a bar of 0.40 and 1.31 for predicting no change", "least_change_taken_as_resolved": "0.65 eV"}, "hole barrier": {"bar": "missed, with an error in a change of substrate of 0.80 eV, against a bar of 0.40 and 1.71 for predicting no change", "least_change_taken_as_resolved": "0.8 eV"}}, "failed": {"a barrier's change between two metals on one substrate": "an error of 0.44 eV, against a bar of 0.40 and 0.38 for predicting no change", "work of separation": "an error in a change of 1.04 J/m², against a bar of 0.45 and 0.54 for predicting no change"}}, "known_limit": "Against measurements of liquid metals on crystals with a gap, this method's works of separation did worse than predicting no change. They are those of ideal, clean faces, and can be many times the measured ones, above all on diamond, SiC and nitrides.", "warnings": ["Nothing tests how far the two crystals would react in time, or whether this interface could be grown. Other faces, endings or oxygen contents can give very different values."], "caution": "Some of these results are doubtful; see the notes after them.", "substrate": {"formula": "Se", "space_group": "P3_121", "lattice_lengths_A": [4.312, 4.312, 5.031], "face": "(10-10)", "cells_in_the_ending": 1, "outer_planes_before_relaxing": "Se, Se at 0.9 Å, Se at 1.7 Å", "hse06_gap_eV": 1.57, "r2scan_rvv10_gap_without_spin_orbit_coupling_eV": 1.09, "spin_orbit_coupling_included": true, "bare_ionisation_energy_eV": 5.42, "bare_electron_affinity_eV": 3.85}, "film": {"formula": "Cr3C", "space_group": "Pnma", "lattice_lengths_A": [5.187, 6.558, 4.47], "face": "(010)", "cells_in_the_ending": 1, "outer_planes_before_relaxing": "Cr₂, Cr₂ at 0.7 Å, Cr₂C₂ at 2.0 Å", "on_the_relaxed_bare_face": "each element's outermost atom lies at a depth of 0.0 Å for Cr and 2.0 Å for C", "note": "The lattice lengths are the unstrained crystal's, and the bare levels the strained film's.", "bare_work_function_eV": 4.74}, "fit": "1 cell of Cr₃C(010) on 1 of Se(10-10), with [001] along [1-210], in 21.7 Å² and 50 atoms; the film is strained by −3.0% and −3.5% in the plane and +3.7% along its normal", "values": {"electron_barrier_eV": 1.07, "hole_barrier_eV": 0.5, "work_of_separation_J_per_m2": 4.54, "shortest_distance_across_A": 2.36, "interface_dipole_eV": -0.18}, "standard_errors": {"work_of_separation_J_per_m2": 0.06, "electron_barrier_eV": 0.03, "hole_barrier_eV": 0.03, "interface_dipole_eV": 0.25}, "definitions": {"electron_barrier_eV": "The substrate's conduction edge less the Fermi level.", "hole_barrier_eV": "The Fermi level less the substrate's valence edge.", "work_of_separation_J_per_m2": "The energy to part the interface into two relaxed slabs, with the film still strained.", "shortest_distance_across_A": "The shortest distance between an atom of the substrate and one of the film.", "interface_dipole_eV": "How far joining raises the film's levels against the substrate's, from where a common vacuum level puts them.", "standard_errors": "Rough allowances for tied endings, a field in a slab, charge in r²SCAN's bands or a semimetal's gap on the k-mesh. They aren't statistical, and leave out the method's own error."}, "search": ["the learned potential PET-MAD, with D3's dispersion, relaxed 48 placings of 3 pairs of endings, and has a work of separation of 4.43 J/m² for this one", "Se ends, before relaxing and in one cell of its face, in Se, Se at 0.9 Å, Se at 1.7 Å", "Cr₃C ends, before relaxing and in one cell of its face, in Cr₂, Cr₂ at 0.7 Å, Cr₂C₂ at 2.0 Å"], "other_endings": ["in the same DFT with Cr₃C ending in Cr₂, Cr₂C₂ at 1.3 Å, Cr₂ at 2.6 Å, which ranks 0.25 J/m² behind: electron barrier 1.02 eV, hole barrier 0.56 eV, dipole −0.67 eV and work of separation 4.66 J/m², with a bare work function of 4.19 eV for Cr₃C and Cr–Se nearest across (its joined cell's furthest atom, of Se, moved 1.56 Å; less sure, for a rearranged joined cell)", "another pair of endings ties with the first, in this ranking or in the potential's alone, so its values could have come first"], "bonding": "shortest distance across 2.36 Å (Cr–Se, the film's atom first); contacts within 1.17 times their covalent radii and 0.7 Å of both atoms' shortest: Cr–Se 27.7 per nm² at 2.36–2.41 Å", "structure": {"cell_A": [[4.312, 0.0, 0.0], [0.0, 5.031, 0.0], [0.0, 0.0, 48.0]], "symbols": "Se Se Se Se Se Se Se Se Se Se Se Se Se Se Se Se Se Se Cr Cr C C Cr Cr Cr Cr Cr Cr C C Cr Cr Cr Cr Cr Cr C C Cr Cr Cr Cr Cr Cr C C Cr Cr Cr Cr", "substrate_atoms": 18, "positions_from_the_learned_potential_A": [[2.6, 4.93, 6.85], [1.18, 1.6, 7.63], [2.62, 3.26, 8.55], [0.46, 5.02, 10.73], [3.33, 1.68, 11.58], [0.49, 3.35, 12.43], [2.65, 0.0, 14.46], [1.17, 1.68, 15.31], [2.65, 3.35, 16.16], [0.49, 0.0, 18.19], [3.33, 1.68, 19.05], [0.49, 3.35, 19.9], [2.65, 0.0, 21.93], [1.26, 1.78, 22.81], [3.37, 4.07, 23.89], [0.4, 0.86, 24.74], [2.8, 0.69, 27.49], [0.49, 3.21, 27.47], [4.3, 4.9, 41.15], [3.3, 2.39, 41.14], [0.76, 3.11, 41.07], [2.52, 0.59, 41.07], [1.2, 1.53, 40.03], [2.08, 4.04, 40.03], [4.23, 3.38, 39.15], [3.38, 0.87, 39.15], [1.22, 0.11, 37.88], [2.07, 2.62, 37.88], [0.24, 1.86, 37.88], [3.05, 4.38, 37.88], [3.4, 0.86, 36.57], [4.21, 3.38, 36.56], [2.05, 4.07, 35.79], [1.24, 1.55, 35.79], [4.23, 4.8, 34.47], [3.37, 2.28, 34.48], [0.91, 3.06, 34.48], [2.38, 0.54, 34.48], [1.21, 1.54, 33.18], [2.08, 4.06, 33.18], [4.23, 3.36, 32.39], [3.37, 0.84, 32.39], [1.19, 0.06, 31.08], [2.1, 2.57, 31.08], [0.23, 1.84, 31.05], [3.06, 4.35, 31.05], [3.25, 0.89, 29.83], [0.04, 3.4, 29.82], [2.25, 3.92, 28.94], [1.03, 1.41, 28.94]], "relaxed_positions_A": [[2.6, 4.93, 6.85], [1.18, 1.6, 7.63], [2.62, 3.26, 8.55], [0.46, 5.02, 10.73], [3.33, 1.68, 11.58], [0.49, 3.35, 12.43], [2.65, 0.0, 14.46], [1.17, 1.68, 15.31], [2.65, 3.35, 16.16], [0.49, 0.0, 18.19], [3.33, 1.68, 19.05], [0.49, 3.35, 19.9], [2.65, 0.0, 21.93], [1.24, 1.78, 22.82], [3.36, 4.03, 23.86], [0.41, 0.83, 24.73], [2.77, 0.68, 27.49], [0.51, 3.2, 27.47], [4.3, 4.91, 41.15], [3.29, 2.4, 41.15], [0.76, 3.12, 41.07], [2.52, 0.6, 41.07], [1.2, 1.54, 40.03], [2.08, 4.05, 40.03], [4.22, 3.39, 39.16], [3.37, 0.88, 39.16], [1.21, 0.12, 37.88], [2.07, 2.63, 37.89], [0.24, 1.87, 37.88], [3.04, 4.39, 37.88], [3.39, 0.87, 36.57], [4.21, 3.39, 36.56], [2.05, 4.08, 35.79], [1.24, 1.56, 35.79], [4.23, 4.81, 34.48], [3.37, 2.29, 34.48], [0.91, 3.07, 34.48], [2.38, 0.55, 34.48], [1.23, 1.56, 33.18], [2.05, 4.08, 33.18], [4.2, 3.37, 32.4], [3.4, 0.85, 32.4], [1.2, 0.08, 31.08], [2.08, 2.59, 31.08], [0.23, 1.86, 31.07], [3.06, 4.37, 31.08], [3.28, 0.9, 29.83], [0.01, 3.42, 29.82], [2.24, 3.93, 28.95], [1.03, 1.42, 28.95]], "largest_force_eV_per_A": 0.033}, "notes_on_the_results": {"warnings": ["The joined cell has rearranged, moving an atom of Se in Se by 1.5 Å, and another search could end elsewhere.", "The crystals have begun to react or mix, and the values include that. These atoms have lost at least half of their shortest bonds to their own crystal, and are bonded to the other: 2 Se of Se (from Se to Cr)."]}, "run_times": ["structure search with the learned potential PET-MAD and D3 (50 atoms): 184 s on 16 vCPUs (AMD EPYC).", "r²SCAN+rVV10 potentials and edges of a bulk crystal in our DFT code (3 atoms): 14 s on 16 vCPUs (Intel Xeon).", "HSE06 band edges of a bulk crystal in our DFT code (3 atoms): 12 s on 16 vCPUs (AMD EPYC).", "r²SCAN+rVV10 relaxation of a slab in our DFT code, 5 runs (18 to 50 atoms): 49 to 149 s each on 16 vCPUs (AMD EPYC, Intel Xeon).", "r²SCAN+rVV10 single point of a slab in our DFT code, 5 runs (18 to 50 atoms): 20 to 155 s each on 16 vCPUs (AMD EPYC)."]}